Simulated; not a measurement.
{"material": "Pmmn CuTe(001) on C2/m Zn₂V₂O₇(110)", "family": "metals on semiconductors and insulators", "design": {"substrate": "Zn2V2O7", "film": "CuTe", "fit": 1}, "method": "One abrupt interface between two stoichiometric slabs in vacuum, at 0 K, with the film strained to the substrate. Indices are on the axes of each space group's standard setting. Each crystal was relaxed beforehand in r²SCAN+rVV10 in VASP. The learned potential PET-MAD ranked its faces and endings, and with D3 chose the arrangement, and but for magnetic metals and some other magnets set the film's thinning and inner displacements and each slab's far face, which DFT holds as they are. r²SCAN+rVV10 in our DFT code (PAW, 480 eV, dipole correction) relaxed up to 6 Å on each side of the interface, and the same atoms of each slab alone, for up to three pairs of endings. The values are those of the pair with the highest work of separation less the cost of its two cuts, which is the potential's less what the bare slabs gain in DFT. Band edges are those of the unstrained bulk crystals in HSE06, plus any spin–orbit shift from r²SCAN in VASP, lined up by the atoms' potentials in each slab's middle, and followed to the interface along any field there.", "check_against_measurements": {"summary": "The barriers were compared with published measurements on 249 pairs, whatever face was measured and with a pair's two barriers related by its measured gap, and were 0.45 eV off for electrons and 0.53 for holes (root mean square), with the largest misses on wide gaps. Their differences between two substrates under one metal beat predicting none, though for electrons only narrowly without the gaps of over 5 eV, but those between two metals on one substrate didn't: they were 0.44 eV off against 0.38, though 70% of those measured at 0.2 eV or more had the right sign. The works were compared with those of 62 pairs, mostly from liquid drops on ceramics or glass and then raised by 28% (the median by which the solid metals' calculated surface energies exceed their liquids' measured surface tensions), and were 0.76 J/m² too high on average, most of all on nitrides, SiC and diamond, and their differences were worse than predicting none (1.04 against 0.54 J/m²). The dipole is unchecked. Where two metals' barriers were calculated to differ by 0.65 eV or more, the measured difference was typically a third of that, so a ranking of metals is the calculation's, and may not hold in real contacts. The 25 electron barriers that were calculated at 0.6 eV or less, with 1.5 eV or more for holes, were 0.5 eV too low on average. About a fifth of the library was added after this comparison: most of its magnets, ordered alloys and semimetals, every crystal of over 24 atoms, and those with Pr, Nd or a noble gas. Eleven electron barriers with those metals, seven of them Cr's, were then 0.77 eV off, or 0.43 without Cr on BN, which was 2.2 eV too low. Three more were stopped unfinished.", "properties": {"electron barrier": {"bar": "missed, with an error in a change of substrate of 0.63 eV, against a bar of 0.40 and 1.31 for predicting no change", "least_change_taken_as_resolved": "0.65 eV"}, "hole barrier": {"bar": "missed, with an error in a change of substrate of 0.80 eV, against a bar of 0.40 and 1.71 for predicting no change", "least_change_taken_as_resolved": "0.8 eV"}}, "failed": {"a barrier's change between two metals on one substrate": "an error of 0.44 eV, against a bar of 0.40 and 0.38 for predicting no change", "work of separation": "an error in a change of 1.04 J/m², against a bar of 0.45 and 0.54 for predicting no change"}}, "warnings": ["Nothing tests how far the two crystals would react in time, or whether this interface could be grown. Other faces, endings or oxygen contents can give very different values."], "caution": "Some of these results are doubtful; see the notes after them.", "substrate": {"formula": "Zn2V2O7", "space_group": "C2/m", "lattice_lengths_A": [6.448, 8.465, 4.968], "face": "(110)", "cells_in_the_ending": 1, "outer_planes_before_relaxing": "O₂, Zn at 0.6 Å, V at 0.9 Å, O₂ at 2.0 Å", "on_the_relaxed_bare_face": "each element's outermost atom lies at a depth of 0.0 Å for O, 0.6 Å for Zn and 0.9 Å for V", "hse06_gap_eV": 3.45, "r2scan_rvv10_gap_without_spin_orbit_coupling_eV": 2.27, "spin_orbit_coupling_included": true, "bare_ionisation_energy_eV": 8.25, "bare_electron_affinity_eV": 4.8}, "film": {"formula": "CuTe", "space_group": "Pmmn", "lattice_lengths_A": [3.195, 3.984, 7.101], "face": "(001)", "cells_in_the_ending": 1, "outer_planes_before_relaxing": "Te, Cu at 1.7 Å, Cu at 2.2 Å", "on_the_relaxed_bare_face": "each element's outermost atom lies at a depth of 0.0 Å for Te and 1.6 Å for Cu", "note": "The lattice lengths are the unstrained crystal's, and the bare levels the strained film's.", "bare_work_function_eV": 4.81}, "fit": "6 cells of CuTe(001) on 3 of Zn₂V₂O₇(110), with [110] along [1-10], in 78.4 Å² and 180 atoms; the film is strained by +4.4% and −1.6% in the plane and −1.7% along its normal", "values": {"electron_barrier_eV": 0.46, "hole_barrier_eV": 2.99, "work_of_separation_J_per_m2": 0.27, "shortest_distance_across_A": 3.27, "interface_dipole_eV": -0.45}, "standard_errors": {"electron_barrier_eV": 0.2, "hole_barrier_eV": 0.2, "interface_dipole_eV": 0.2}, "definitions": {"electron_barrier_eV": "The substrate's conduction edge less the Fermi level.", "hole_barrier_eV": "The Fermi level less the substrate's valence edge.", "work_of_separation_J_per_m2": "The energy to part the interface into two relaxed slabs, with the film still strained.", "shortest_distance_across_A": "The shortest distance between an atom of the substrate and one of the film.", "interface_dipole_eV": "How far joining raises the film's levels against the substrate's, from where a common vacuum level puts them.", "standard_errors": "Rough allowances for tied endings, a field in a slab, charge in r²SCAN's bands or a semimetal's gap on the k-mesh. They aren't statistical, and leave out the method's own error."}, "search": ["the learned potential PET-MAD, with D3's dispersion, relaxed 32 placings, and has a work of separation of 0.28 J/m² for this one", "Zn₂V₂O₇ ends, before relaxing and in one cell of its face, in O₂, Zn at 0.6 Å, V at 0.9 Å, O₂ at 2.0 Å", "CuTe ends, before relaxing and in one cell of its face, in Te, Cu at 1.7 Å, Cu at 2.2 Å"], "other_endings": [], "bonding": "shortest distance across 3.27 Å (Te–O, the film's atom first); contacts within 1.17 times their covalent radii and 0.7 Å of both atoms' shortest: none", "structure": {"cell_A": [[-0.781, 5.263, 0.0], [-14.903, 0.0, 0.0], [0.0, 0.0, 46.08]], "symbols": "O O Zn V O O O V Zn O O O O Zn V O O O V Zn O O O O Zn V O O O V Zn O O O O Zn V O O O V Zn O O O O Zn V O O O V Zn O O O O Zn V O O O V Zn O O O O Zn V O O O V Zn O O O O Zn V O O O V Zn O O O O Zn V O O O V Zn O O O O Zn V O O O V Zn O O O O Zn V O O O V Zn O O O O Zn V O O O V Zn O O Te Cu Cu Te Te Cu Cu Te Te Cu Cu Te Te Cu Cu Te Te Cu Cu Te Te Cu Cu Te Te Cu Cu Te Te Cu Cu Te Te Cu Cu Te Te Cu Cu Te Te Cu Cu Te Te Cu Cu Te", "substrate_atoms": 132, "positions_from_the_learned_potential_A": [[-10.33, 2.39, 6.59], [-7.23, 0.08, 6.72], [-8.94, 3.67, 7.23], [-6.47, 1.42, 7.44], [-7.62, 2.46, 8.2], [-5.52, 0.75, 8.76], [-9.55, 3.95, 9.08], [-10.48, 5.05, 9.97], [-8.11, 2.77, 10.23], [-8.78, 0.96, 10.77], [-6.87, 4.31, 10.8], [-9.36, 3.76, 11.63], [-6.62, 1.87, 11.77], [-7.31, 0.04, 12.18], [-5.7, 3.07, 12.54], [-6.62, 4.16, 13.46], [-9.79, 2.17, 13.75], [-8.0, 0.19, 14.04], [-8.92, 1.28, 14.97], [-7.31, 4.31, 15.33], [-8.0, 2.48, 15.73], [-5.27, 0.59, 15.89], [-7.78, 0.04, 16.64], [-5.84, 3.41, 16.8], [-6.53, 1.59, 17.21], [-9.89, 4.62, 17.57], [-5.06, 0.44, 18.5], [-9.01, 3.72, 18.78], [-7.22, 1.73, 19.07], [-8.13, 2.82, 20.0], [-5.75, 0.59, 20.36], [-7.22, 4.0, 20.8], [-9.43, 2.12, 20.92], [-6.95, 1.55, 21.76], [-10.02, 4.93, 21.76], [-5.73, 3.11, 22.31], [-8.32, 0.84, 22.57], [-9.25, 1.94, 23.47], [-8.33, 5.12, 23.79], [-6.24, 3.42, 24.37], [-7.4, 4.46, 25.1], [-9.91, 2.22, 25.3], [-5.86, 0.54, 25.85], [-8.52, 3.5, 25.97], [-5.36, 2.39, 6.59], [-2.26, 0.08, 6.72], [-3.97, 3.67, 7.23], [-1.5, 1.42, 7.44], [-2.66, 2.46, 8.2], [-0.55, 0.75, 8.76], [-4.59, 3.95, 9.08], [-5.52, 5.05, 9.97], [-3.14, 2.77, 10.23], [-3.81, 0.96, 10.77], [-1.9, 4.31, 10.8], [-4.39, 3.76, 11.63], [-1.65, 1.87, 11.77], [-2.34, 0.04, 12.18], [-0.74, 3.07, 12.54], [-1.65, 4.16, 13.46], [-4.83, 2.17, 13.75], [-3.03, 0.19, 14.04], [-3.95, 1.28, 14.97], [-2.34, 4.31, 15.33], [-3.03, 2.48, 15.73], [-0.31, 0.59, 15.89], [-2.82, 0.04, 16.64], [-0.87, 3.41, 16.8], [-1.56, 1.59, 17.21], [-4.92, 4.62, 17.57], [-0.09, 0.44, 18.5], [-4.04, 3.72, 18.78], [-2.25, 1.73, 19.07], [-3.17, 2.82, 20.0], [-0.78, 0.59, 20.36], [-2.25, 3.99, 20.81], [-4.46, 2.11, 20.92], [-1.98, 1.53, 21.77], [-5.06, 4.92, 21.79], [-0.77, 3.12, 22.28], [-3.37, 0.84, 22.58], [-4.28, 1.95, 23.48], [-3.39, 5.13, 23.81], [-1.27, 3.4, 24.32], [-2.41, 4.45, 25.08], [-4.93, 2.22, 25.32], [-0.83, 0.52, 25.81], [-3.49, 3.49, 25.99], [-0.4, 2.39, 6.59], [-12.2, 0.08, 6.72], [-13.9, 3.67, 7.23], [-11.43, 1.42, 7.44], [-12.59, 2.46, 8.2], [-10.49, 0.75, 8.76], [-14.52, 3.95, 9.08], [-15.45, 5.05, 9.97], [-13.08, 2.77, 10.23], [-13.75, 0.96, 10.77], [-11.84, 4.31, 10.8], [-14.33, 3.76, 11.63], [-11.59, 1.87, 11.77], [-12.28, 0.04, 12.18], [-10.67, 3.07, 12.54], [-11.59, 4.16, 13.46], [-14.76, 2.17, 13.75], [-12.96, 0.19, 14.04], [-13.88, 1.28, 14.97], [-12.28, 4.31, 15.33], [-12.96, 2.48, 15.73], [-10.24, 0.59, 15.89], [-12.75, 0.04, 16.64], [-10.81, 3.41, 16.8], [-11.5, 1.59, 17.21], [-14.86, 4.62, 17.57], [-10.03, 0.44, 18.5], [-13.98, 3.72, 18.78], [-12.18, 1.73, 19.07], [-13.1, 2.82, 20.0], [-10.72, 0.59, 20.36], [-12.19, 3.99, 20.81], [-14.4, 2.12, 20.91], [-11.91, 1.53, 21.76], [-14.99, 4.92, 21.76], [-10.7, 3.12, 22.28], [-13.3, 0.84, 22.56], [-14.21, 1.95, 23.45], [-13.33, 5.12, 23.8], [-11.2, 3.43, 24.32], [-12.36, 4.45, 25.08], [-14.85, 2.2, 25.28], [-10.82, 0.53, 25.82], [-13.44, 3.46, 25.95], [-4.89, 4.73, 39.49], [-3.12, 1.22, 37.84], [-3.51, 3.86, 37.35], [-1.75, 0.35, 35.72], [-4.89, 4.73, 32.74], [-3.12, 1.21, 31.11], [-3.53, 3.85, 30.61], [-1.82, 0.35, 28.94], [-6.85, 1.22, 39.49], [-5.87, 2.97, 37.84], [-5.47, 0.35, 37.35], [-4.49, 2.1, 35.72], [-6.9, 1.22, 32.71], [-5.89, 2.98, 31.1], [-5.49, 0.35, 30.62], [-4.51, 2.09, 28.96], [-12.34, 4.73, 39.49], [-10.57, 1.22, 37.84], [-10.96, 3.86, 37.35], [-9.2, 0.35, 35.72], [-12.33, 4.73, 32.58], [-10.58, 1.22, 30.91], [-10.97, 3.86, 30.43], [-9.14, 0.35, 28.82], [-9.6, 2.97, 39.49], [-8.61, 4.72, 37.84], [-8.22, 2.1, 37.35], [-7.24, 3.86, 35.72], [-9.65, 2.97, 32.62], [-8.66, 4.76, 31.02], [-8.21, 2.09, 30.52], [-7.2, 3.88, 28.95], [-14.3, 1.22, 39.49], [-13.32, 2.97, 37.84], [-12.92, 0.35, 37.35], [-11.94, 2.1, 35.72], [-14.27, 1.26, 32.63], [-13.33, 2.99, 30.92], [-12.95, 0.36, 30.47], [-11.95, 2.09, 28.8], [-2.14, 2.97, 39.49], [-1.16, 4.72, 37.84], [-0.77, 2.1, 37.35], [-14.69, 3.86, 35.72], [-2.13, 3.0, 32.72], [-1.16, 4.74, 31.04], [-0.8, 2.12, 30.55], [-14.8, 3.88, 28.86]], "relaxed_positions_A": [[-10.33, 2.39, 6.59], [-7.23, 0.08, 6.72], [-8.94, 3.67, 7.23], [-6.47, 1.42, 7.44], [-7.62, 2.46, 8.2], [-5.52, 0.75, 8.76], [-9.55, 3.95, 9.08], [-10.48, 5.05, 9.97], [-8.11, 2.77, 10.23], [-8.78, 0.96, 10.77], [-6.87, 4.31, 10.8], [-9.36, 3.76, 11.63], [-6.62, 1.87, 11.77], [-7.31, 0.04, 12.18], [-5.7, 3.07, 12.54], [-6.62, 4.16, 13.46], [-9.79, 2.17, 13.75], [-8.0, 0.19, 14.04], [-8.92, 1.28, 14.97], [-7.31, 4.31, 15.33], [-8.0, 2.48, 15.73], [-5.27, 0.59, 15.89], [-7.78, 0.04, 16.64], [-5.84, 3.41, 16.8], [-6.53, 1.59, 17.21], [-9.89, 4.62, 17.57], [-5.06, 0.44, 18.5], [-9.01, 3.72, 18.78], [-7.22, 1.73, 19.07], [-8.13, 2.82, 20.0], [-5.75, 0.59, 20.36], [-7.24, 4.02, 20.78], [-9.43, 2.12, 20.93], [-6.94, 1.57, 21.74], [-10.02, 4.92, 21.74], [-5.71, 3.11, 22.34], [-8.31, 0.83, 22.54], [-9.22, 1.9, 23.48], [-8.29, 5.09, 23.72], [-6.21, 3.41, 24.36], [-7.39, 4.45, 25.07], [-9.89, 2.21, 25.31], [-5.87, 0.54, 25.82], [-8.52, 3.51, 25.94], [-5.36, 2.39, 6.59], [-2.26, 0.08, 6.72], [-3.97, 3.67, 7.23], [-1.5, 1.42, 7.44], [-2.66, 2.46, 8.2], [-0.55, 0.75, 8.76], [-4.59, 3.95, 9.08], [-5.52, 5.05, 9.97], [-3.14, 2.77, 10.23], [-3.81, 0.96, 10.77], [-1.9, 4.31, 10.8], [-4.39, 3.76, 11.63], [-1.65, 1.87, 11.77], [-2.34, 0.04, 12.18], [-0.74, 3.07, 12.54], [-1.65, 4.16, 13.46], [-4.83, 2.17, 13.75], [-3.03, 0.19, 14.04], [-3.95, 1.28, 14.97], [-2.34, 4.31, 15.33], [-3.03, 2.48, 15.73], [-0.31, 0.59, 15.89], [-2.82, 0.04, 16.64], [-0.87, 3.41, 16.8], [-1.56, 1.59, 17.21], [-4.92, 4.62, 17.57], [-0.09, 0.44, 18.5], [-4.04, 3.72, 18.78], [-2.25, 1.73, 19.07], [-3.17, 2.82, 20.0], [-0.78, 0.59, 20.36], [-2.26, 4.01, 20.79], [-4.45, 2.11, 20.93], [-1.99, 1.55, 21.75], [-5.07, 4.91, 21.78], [-0.76, 3.12, 22.29], [-3.36, 0.84, 22.56], [-4.26, 1.93, 23.5], [-3.36, 5.11, 23.76], [-1.24, 3.41, 24.3], [-2.39, 4.45, 25.06], [-4.9, 2.21, 25.35], [-0.84, 0.53, 25.78], [-3.47, 3.51, 25.97], [-0.4, 2.39, 6.59], [-12.2, 0.08, 6.72], [-13.9, 3.67, 7.23], [-11.43, 1.42, 7.44], [-12.59, 2.46, 8.2], [-10.49, 0.75, 8.76], [-14.52, 3.95, 9.08], [-15.45, 5.05, 9.97], [-13.08, 2.77, 10.23], [-13.75, 0.96, 10.77], [-11.84, 4.31, 10.8], [-14.33, 3.76, 11.63], [-11.59, 1.87, 11.77], [-12.28, 0.04, 12.18], [-10.67, 3.07, 12.54], [-11.59, 4.16, 13.46], [-14.76, 2.17, 13.75], [-12.96, 0.19, 14.04], [-13.88, 1.28, 14.97], [-12.28, 4.31, 15.33], [-12.96, 2.48, 15.73], [-10.24, 0.59, 15.89], [-12.75, 0.04, 16.64], [-10.81, 3.41, 16.8], [-11.5, 1.59, 17.21], [-14.86, 4.62, 17.57], [-10.03, 0.44, 18.5], [-13.98, 3.72, 18.78], [-12.18, 1.73, 19.07], [-13.1, 2.82, 20.0], [-10.72, 0.59, 20.36], [-12.2, 4.01, 20.79], [-14.4, 2.11, 20.92], [-11.92, 1.56, 21.73], [-15.0, 4.92, 21.73], [-10.69, 3.12, 22.29], [-13.29, 0.84, 22.53], [-14.19, 1.93, 23.46], [-13.29, 5.09, 23.73], [-11.17, 3.42, 24.28], [-12.34, 4.45, 25.03], [-14.83, 2.22, 25.3], [-10.82, 0.53, 25.78], [-13.43, 3.48, 25.92], [-4.91, 4.73, 39.66], [-3.14, 1.22, 38.01], [-3.53, 3.86, 37.52], [-1.77, 0.35, 35.88], [-4.91, 4.72, 32.7], [-3.12, 1.21, 31.08], [-3.54, 3.85, 30.57], [-1.81, 0.34, 28.92], [-6.87, 1.22, 39.66], [-5.89, 2.97, 38.01], [-5.49, 0.35, 37.52], [-4.51, 2.1, 35.88], [-6.88, 1.21, 32.67], [-5.9, 2.98, 31.07], [-5.48, 0.35, 30.58], [-4.51, 2.09, 28.93], [-12.36, 4.73, 39.66], [-10.59, 1.22, 38.01], [-10.98, 3.86, 37.52], [-9.22, 0.35, 35.88], [-12.35, 4.74, 32.56], [-10.59, 1.22, 30.91], [-10.98, 3.86, 30.42], [-9.14, 0.36, 28.83], [-9.62, 2.97, 39.66], [-8.63, 4.73, 38.01], [-8.24, 2.1, 37.52], [-7.26, 3.86, 35.88], [-9.67, 2.97, 32.6], [-8.65, 4.75, 31.03], [-8.22, 2.1, 30.52], [-7.23, 3.88, 28.92], [-14.32, 1.22, 39.66], [-13.34, 2.97, 38.01], [-12.95, 0.35, 37.52], [-11.97, 2.1, 35.88], [-14.26, 1.24, 32.61], [-13.33, 2.98, 30.92], [-12.96, 0.36, 30.43], [-11.96, 2.1, 28.8], [-2.16, 2.97, 39.66], [-1.18, 4.73, 38.01], [-0.79, 2.1, 37.52], [-14.71, 3.86, 35.88], [-2.15, 2.99, 32.68], [-1.18, 4.74, 31.04], [-0.81, 2.11, 30.54], [-14.81, 3.86, 28.85]], "largest_force_eV_per_A": 0.011}, "notes_on_the_results": {"known_limit": "Against measurements of liquid metals on crystals with a gap, this method's works of separation did worse than predicting no change. They are those of ideal, clean faces, and can be many times the measured ones, above all on diamond, SiC and nitrides. ", "warnings": ["The Fermi level has reached r²SCAN's own conduction band, whose carriers hold it back, so the barriers are less sure. The edges are read just behind the relaxed atoms."]}, "run_times": ["structure search with the learned potential PET-MAD and D3 (180 atoms): 538 s on 16 vCPUs (AMD EPYC).", "r²SCAN+rVV10 potentials and edges of a bulk crystal in our DFT code (11 atoms): 6 s on 16 vCPUs (AMD EPYC).", "HSE06 band edges of a bulk crystal in our DFT code (11 atoms): 8 s on 16 vCPUs (AMD EPYC).", "r²SCAN+rVV10 relaxation of a slab in our DFT code, 3 runs (48 to 180 atoms): 70 to 729 s each on 16 vCPUs (AMD EPYC, Intel Xeon).", "r²SCAN+rVV10 single point of a slab in our DFT code, 3 runs (48 to 180 atoms): 20 to 451 s each on 16 vCPUs (AMD EPYC, Intel Xeon)."]}